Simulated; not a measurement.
{"formula": "Nb2Mn3Sn", "space_group": "P6_3/mmc", "property": "magnetocrystalline anisotropy and orbital moments", "method": {"name": "r²SCAN with spin–orbit coupling, in the projected form, by second variation, summed by tetrahedra, without the spins' canting", "program": "dft", "known_error": "On 20 ferromagnetic metals in our tests, given their measured structures and orders, it had the measured easy direction for 16 and the anisotropy constant within a factor of two for 10, but another order can reverse its sign. r²SCAN has no unique form for spins that can tilt. On 60 random magnets with small cells, in the DFT code but with smearing, older PAW data and coarser k-meshes, the spin–orbit part in its multicollinear form, which we trust less, differed from the projected form's by a median of 21%, and had the other sign for 6."}, "notes": ["The anisotropy is for 0 K, and includes the dipolar energy. We haven't tested the orbital moments against measurements.", "The remaining notes are on the crystal's structure and ground state.", "r²SCAN can give a metal moments that are too large, or that the real one lacks, and can choose the wrong order.", "r²SCAN's large moments on Mn made several metals' volumes over 5% too large in our tests."], "caution": "The crystal's structure or ground state is in some doubt; see the notes after the results.", "structure": {"cell": {"a": 5.128, "c": 8.55}, "sites": [["Nb", "4f", "1/3", "2/3", 0.0646], ["Mn", "6h", 0.8236, 0.6472, 0.25], ["Sn", "2a", 0, 0, 0]], "relaxed_in": "r²SCAN", "starting_structure": "a guess, made by putting other elements into a structure that a learned potential had relaxed, and scaling its cell"}, "values": {"anisotropy_constant_MJ_per_m3": 0.43, "anisotropy_energy_meV_per_magnetic_atom": 0.087, "easy_axis": "c", "hard_axis": "[−0.83 1 0]", "direction_is_clear_of_the_k_point_error": true, "orbital_moments_μB": {"spins along c": {"Nb": -0.004, "Mn": 0.004}, "spins along [1 0.94 0]": {"Nb": -0.007, "Mn": 0.008}}}, "ground_state": {"method": "r²SCAN", "program": "dft", "energy_above_hull_meV_per_atom": 38, "magnetic_order": "antiferromagnetic"}, "notes_on_the_results": {"notes": ["In the calculated order, spins are opposed in 2/3 of the Mn–Mn pairs at 2.41 Å and in 2/3 at 2.71 Å. The real crystal's pattern can be another.", "Spin–orbit coupling is added to the collinear state by second variation. In r²SCAN the spin moments within atomic spheres are Nb ±0.12; Mn ±3.22, ±3.18 and ±3.12 μB.", "The easiest direction is c. Spins along [1 0.94 0] cost 0.087 meV per magnetic atom more, and along [−0.83 1 0], the hardest, 0.249. The barrier between the first two is K = 0.43 MJ/m³, to within about 0.02 from the k-points and how they are summed. The order has less symmetry than the crystal, and this is for the domain whose spins are reversed by the shortest step along [110] and kept by that along a.", "In meV per magnetic atom, the energy along [1 0.94 0] less that along c is made of +0.073 from spin–orbit coupling in second variation with smearing, −0.001 from removing the smearing and +0.015 from the dipolar fields between the atoms (without a sample's shape). Half the change in each element's spin–orbit energy is Nb +0.032, Mn +0.008, Sn +0.027. That splits what two elements cause together equally between them, and would add up to the first part if second order were exact.", "Orbital moments are means over a site's atoms, projected on orthogonalised (Löwdin) atomic orbitals, in second variation, and positive where parallel to the atom's spin.", "The dipolar part is summed over the spin density of the run without spin–orbit coupling. It leaves out each atom's field on itself, taking an atom to be all the points that lie nearest to it. With touching spheres as the atoms, it would be +0.016 meV per magnetic atom, in place of +0.015.", "In its projected form, r²SCAN sees the spin density only along the direction that is being tested, so a tilt of the spins away from that direction has no exchange field. Symmetry lets the spins cant when they lie along some of these directions. The projected form leaves out the energy of that canting, which can exceed the whole anisotropy, and reverse its sign.", "The finest k-mesh has 864 points. The directions' energies are summed on it by tetrahedra, which have no smearing but converge more slowly with the k-mesh. The density, the spin and orbital moments and the elements' shares have a Gaussian smearing of 0.1 eV. The PAW data and the cutoff, of 528 eV, are the defaults of the DFT code.", "The remaining notes are on the crystal's structure and ground state.", "In its magnetic order, a distortion strains the crystal by up to 0.7% and shifts atoms by up to 0.08 Å, which is averaged out in the structure that is given."]}, "run_times": {"this_property": ["r²SCAN single point (24 atoms, 108 k-points, spin-polarised): 18 s on 16 vCPUs (Intel Xeon).", "NumPy and SciPy, dipolar sum over the spin density: 6 s on 16 vCPUs (Intel Xeon).", "r²SCAN single point with force-theorem magnetic anisotropy, continued from the converged state (24 atoms, 108 k-points, 864-point k-mesh for the non-self-consistent bands, spin-polarised): 7.7 min on 16 vCPUs (Intel Xeon).", "Together these used 2.2 vCPU-hours."]}}